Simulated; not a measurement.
{"material": "P4₁32 Mo₃Al₂C(110) on Fm-3m AgCl(110)", "family": "metals on semiconductors and insulators", "design": {"substrate": "AgCl", "film": "Mo3Al2C", "fit": 1}, "method": "One abrupt interface between two stoichiometric slabs in vacuum, at 0 K, with the film strained to the substrate. Indices are on the axes of each space group's standard setting. Each crystal was relaxed beforehand in r²SCAN+rVV10 in VASP. The learned potential PET-MAD ranked its faces and endings, and with D3 chose the arrangement, and but for magnetic metals and some other magnets set the film's thinning and inner displacements and each slab's far face, which DFT holds as they are. r²SCAN+rVV10 in our DFT code (PAW, 480 eV, dipole correction) relaxed up to 6 Å on each side of the interface, and the same atoms of each slab alone, for up to three pairs of endings. The values are those of the pair with the highest work of separation less the cost of its two cuts, which is the potential's less what the bare slabs gain in DFT. Band edges are those of the unstrained bulk crystals in HSE06, plus any spin–orbit shift from r²SCAN in VASP, lined up by the atoms' potentials in each slab's middle, and followed to the interface along any field there.", "check_against_measurements": {"summary": "The barriers were compared with published measurements on 249 pairs, whatever face was measured and with a pair's two barriers related by its measured gap, and were 0.45 eV off for electrons and 0.53 for holes (root mean square), with the largest misses on wide gaps. Their differences between two substrates under one metal beat predicting none, though for electrons only narrowly without the gaps of over 5 eV, but those between two metals on one substrate didn't: they were 0.44 eV off against 0.38, though 70% of those measured at 0.2 eV or more had the right sign. The works were compared with those of 62 pairs, mostly from liquid drops on ceramics or glass and then raised by 28% (the median by which the solid metals' calculated surface energies exceed their liquids' measured surface tensions), and were 0.76 J/m² too high on average, most of all on nitrides, SiC and diamond, and their differences were worse than predicting none (1.04 against 0.54 J/m²). The dipole is unchecked. Where two metals' barriers were calculated to differ by 0.65 eV or more, the measured difference was typically a third of that, so a ranking of metals is the calculation's, and may not hold in real contacts. The 25 electron barriers that were calculated at 0.6 eV or less, with 1.5 eV or more for holes, were 0.5 eV too low on average. About a fifth of the library was added after this comparison: most of its magnets, ordered alloys and semimetals, every crystal of over 24 atoms, and those with Pr, Nd or a noble gas. Eleven electron barriers with those metals, seven of them Cr's, were then 0.77 eV off, or 0.43 without Cr on BN, which was 2.2 eV too low. Three more were stopped unfinished.", "properties": {"electron barrier": {"bar": "missed, with an error in a change of substrate of 0.63 eV, against a bar of 0.40 and 1.31 for predicting no change", "least_change_taken_as_resolved": "0.65 eV"}, "hole barrier": {"bar": "missed, with an error in a change of substrate of 0.80 eV, against a bar of 0.40 and 1.71 for predicting no change", "least_change_taken_as_resolved": "0.8 eV"}}, "failed": {"a barrier's change between two metals on one substrate": "an error of 0.44 eV, against a bar of 0.40 and 0.38 for predicting no change", "work of separation": "an error in a change of 1.04 J/m², against a bar of 0.45 and 0.54 for predicting no change"}}, "known_limit": "Against measurements of liquid metals on crystals with a gap, this method's works of separation did worse than predicting no change. They are those of ideal, clean faces, and can be many times the measured ones, above all on diamond, SiC and nitrides. Our DFT code often warns that a k-mesh, which is shifted off Γ, lacks the crystal's symmetry. For 107 bulk crystals with that warning, the HSE06 gaps were within 0.1 eV of VASP's. Its effect on the slabs is untested.", "warnings": ["Nothing tests how far the two crystals would react in time, or whether this interface could be grown. Other faces, endings or oxygen contents can give very different values."], "caution": "Some of these results are doubtful; see the notes after them.", "substrate": {"formula": "AgCl", "space_group": "Fm-3m", "lattice_lengths_A": [5.502, 5.502, 5.502], "face": "(110)", "cells_in_the_ending": 1, "outer_planes_before_relaxing": "AgCl, AgCl at 1.9 Å", "on_the_relaxed_bare_face": "each element's outermost atom lies at a depth of 0.0 Å for Cl and 0.9 Å for Ag", "hse06_gap_eV": 2.36, "r2scan_rvv10_gap_without_spin_orbit_coupling_eV": 1.42, "spin_orbit_coupling_included": true, "bare_ionisation_energy_eV": 7.03, "bare_electron_affinity_eV": 4.68}, "film": {"formula": "Mo3Al2C", "space_group": "P4_132", "lattice_lengths_A": [6.846, 6.846, 6.846], "face": "(110)", "cells_in_the_ending": 1, "outer_planes_before_relaxing": "Mo₂Al₂, Mo₂Al₂ at 1.0 Å, Al₂C at 1.8 Å, Mo₂ at 2.1 Å", "on_the_relaxed_bare_face": "each element's outermost atom lies at a depth of 0.0 Å for Al, 0.3 Å for Mo and 1.9 Å for C", "note": "The lattice lengths are the unstrained crystal's, and the bare levels the strained film's.", "bare_work_function_eV": 4.2}, "fit": "1 cell of Mo₃Al₂C(110) on 3 of AgCl(110), with [001] along [1-1-2], in 64.2 Å² and 144 atoms; the film is strained by −1.6% and −1.6% in the plane and +1.4% along its normal", "values": {"electron_barrier_eV": 1.08, "hole_barrier_eV": 1.28, "work_of_separation_J_per_m2": 1.96, "shortest_distance_across_A": 2.29, "interface_dipole_eV": -1.56}, "standard_errors": {}, "definitions": {"electron_barrier_eV": "The substrate's conduction edge less the Fermi level.", "hole_barrier_eV": "The Fermi level less the substrate's valence edge.", "work_of_separation_J_per_m2": "The energy to part the interface into two relaxed slabs, with the film still strained.", "shortest_distance_across_A": "The shortest distance between an atom of the substrate and one of the film.", "interface_dipole_eV": "How far joining raises the film's levels against the substrate's, from where a common vacuum level puts them."}, "search": ["the learned potential PET-MAD, with D3's dispersion, relaxed 48 placings of 3 pairs of endings, and has a work of separation of 2.01 J/m² for this one", "AgCl ends, before relaxing and in one cell of its face, in AgCl, AgCl at 1.9 Å", "Mo₃Al₂C ends, before relaxing and in one cell of its face, in Mo₂Al₂, Mo₂Al₂ at 1.0 Å, Al₂C at 1.8 Å, Mo₂ at 2.1 Å", "Mo₃Al₂C is chiral, and the search may have laid it in either hand"], "other_endings": ["in the same DFT with Mo₃Al₂C ending in Mo₂Al₂, Al₂C at 0.8 Å, Mo₂ at 1.2 Å, Mo at 1.6 Å, which ranks 0.21 J/m² behind: electron barrier 0.46 eV, hole barrier 1.90 eV, dipole −0.70 eV and work of separation 1.66 J/m², with a bare work function of 4.44 eV for Mo₃Al₂C and C–Ag nearest across (its joined cell's furthest atom, of Ag, moved 3.02 Å; less sure, for a rearranged joined cell and a rearranged bare slab)", "in the same DFT with Mo₃Al₂C ending in Al₂C, Mo₂ at 0.4 Å, Mo at 0.7 Å, Mo₂C₂ at 1.2 Å, which ranks 0.38 J/m² behind: electron barrier 0.21 eV, hole barrier 2.15 eV, dipole −0.40 eV and work of separation 1.60 J/m², with a bare work function of 4.48 eV for Mo₃Al₂C and C–Ag nearest across (its joined cell's furthest atom, of Ag, moved 1.83 Å; less sure, for charge in r²SCAN's own bands, a rearranged joined cell and a rearranged bare slab)"], "bonding": "shortest distance across 2.29 Å (Al–Cl, the film's atom first); contacts within 1.17 times their covalent radii and 0.7 Å of both atoms' shortest: Al–Cl 1.6 per nm² at 2.29 Å, Mo–Cl 4.7 per nm² at 2.44–2.59 Å, Al–Ag 9.3 per nm² at 2.64–2.77 Å, Mo–Ag 12.5 per nm² at 2.78–3.11 Å", "structure": {"cell_A": [[3.891, 5.502, 0.0], [-7.781, 5.502, 0.0], [0.0, 0.0, 50.4]], "symbols": "Ag Cl Ag Cl Ag Cl Ag Cl Ag Cl Ag Cl Ag Cl Ag Cl Ag Cl Ag Cl Ag Cl Ag Cl Ag Cl Ag Cl Ag Cl Ag Cl Ag Cl Ag Cl Ag Cl Ag Cl Ag Cl Ag Cl Ag Cl Ag Cl Ag Cl Ag Cl Ag Cl Ag Cl Ag Cl Ag Cl Ag Cl Ag Cl Ag Cl Ag Cl Ag Cl Ag Cl Al Al C Mo Mo Mo Mo Mo C C Mo Mo Mo Al Al C Al Al Mo Mo Mo Mo Al Al Al Al C Mo Mo Mo Mo Mo C C Mo Mo Mo Al Al C Al Al Mo Mo Mo Mo Al Al Al Al C Mo Mo Mo Mo Mo C C Mo Mo Mo Al Al C Al Al Mo Mo Mo Mo Al Al", "substrate_atoms": 72, "positions_from_the_learned_potential_A": [[-1.95, 8.27, 6.9], [-1.94, 5.52, 6.58], [-3.88, 5.52, 8.47], [-3.89, 8.27, 8.7], [-1.95, 8.25, 10.64], [-1.94, 5.51, 10.55], [-3.89, 5.5, 12.54], [-3.89, 8.25, 12.54], [-1.95, 8.25, 14.49], [-1.95, 5.5, 14.49], [-3.89, 5.5, 16.43], [-3.89, 8.25, 16.43], [-1.95, 8.25, 18.38], [-1.95, 5.5, 18.38], [-3.89, 5.5, 20.32], [-3.89, 8.25, 20.32], [-1.95, 8.25, 22.27], [-1.95, 5.5, 22.27], [-4.15, 5.37, 24.38], [-3.82, 8.36, 24.08], [-1.98, 6.89, 25.4], [-2.65, 4.94, 26.78], [-3.7, 5.81, 28.93], [-2.28, 8.78, 27.31], [1.94, 2.77, 6.9], [-5.83, 5.52, 6.58], [0.01, 0.02, 8.47], [-0.0, 2.77, 8.7], [1.94, 2.75, 10.64], [-5.83, 5.51, 10.55], [0.0, 0.0, 12.54], [-0.0, 2.75, 12.54], [1.95, 2.75, 14.49], [-5.84, 5.5, 14.49], [0.0, 0.0, 16.43], [-0.0, 2.75, 16.43], [1.95, 2.75, 18.38], [-5.84, 5.5, 18.38], [0.0, 0.0, 20.32], [-0.0, 2.75, 20.32], [1.95, 2.75, 22.27], [-5.84, 5.5, 22.27], [-7.68, 5.45, 24.53], [-0.11, 2.72, 24.1], [-4.82, 8.25, 28.02], [-5.82, 6.5, 26.18], [-6.53, 6.06, 28.61], [-0.87, 2.3, 28.09], [-1.95, 2.77, 6.9], [1.95, 5.52, 6.58], [0.01, 5.52, 8.47], [-3.89, 2.77, 8.7], [-1.95, 2.75, 10.64], [1.95, 5.51, 10.55], [-0.0, 5.5, 12.54], [-3.89, 2.75, 12.54], [-1.95, 2.75, 14.49], [1.95, 5.5, 14.49], [-0.0, 5.5, 16.43], [-3.89, 2.75, 16.43], [-1.95, 2.75, 18.38], [1.95, 5.5, 18.38], [-0.0, 5.5, 20.32], [-3.89, 2.75, 20.32], [-1.95, 2.75, 22.27], [1.95, 5.5, 22.27], [0.16, 5.33, 24.29], [-0.0, 8.15, 24.32], [-1.86, 1.7, 25.74], [1.88, 4.64, 26.34], [0.85, 4.21, 28.92], [0.04, 6.79, 28.14], [-2.83, 7.04, 43.81], [3.26, 5.87, 43.81], [-1.74, 3.7, 43.82], [-3.62, 4.48, 43.22], [0.15, 2.93, 43.22], [-5.62, 6.46, 42.95], [-1.2, 5.24, 42.53], [-2.27, 2.16, 42.53], [-5.62, 4.31, 42.74], [2.15, 3.09, 42.73], [-3.68, 9.2, 42.28], [1.52, 4.85, 41.73], [-1.1, 8.05, 41.72], [-0.1, 0.91, 41.39], [-3.38, 6.5, 41.39], [0.21, 6.45, 41.51], [-0.54, 3.32, 40.67], [-2.94, 4.08, 40.67], [-5.63, 7.88, 40.57], [-5.63, 5.03, 40.58], [1.52, 6.94, 39.8], [-1.11, 5.97, 39.8], [-4.43, 10.2, 39.62], [-2.94, 8.21, 39.61], [0.96, 4.34, 38.94], [-0.54, 8.57, 38.94], [-5.63, 6.45, 38.99], [0.2, 1.7, 38.61], [-3.68, 5.71, 38.61], [-1.74, 3.71, 38.22], [-5.03, 8.09, 37.74], [-6.23, 4.82, 37.74], [-1.74, 1.64, 37.74], [-1.74, 5.77, 37.74], [0.21, 6.45, 37.26], [-2.33, 7.62, 36.87], [2.75, 5.29, 36.88], [-3.98, 3.69, 36.52], [0.5, 3.71, 36.52], [-3.69, 9.21, 36.5], [-4.43, 6.09, 35.86], [-6.83, 6.82, 35.86], [-1.74, 5.14, 35.66], [-1.74, 2.27, 35.66], [-2.35, 9.71, 34.94], [-5.02, 8.73, 34.92], [-0.54, 7.47, 34.72], [0.96, 5.44, 34.73], [-2.94, 7.07, 34.04], [3.36, 5.83, 34.05], [-1.75, 3.69, 34.09], [-3.68, 4.45, 33.67], [0.21, 2.97, 33.69], [-5.62, 6.46, 33.39], [-1.15, 5.32, 32.88], [-2.36, 2.06, 32.84], [-5.65, 4.37, 32.93], [-5.63, 8.52, 32.88], [-3.68, 9.17, 32.39], [1.6, 4.89, 32.01], [-1.16, 8.03, 32.0], [-0.07, 0.94, 31.59], [-3.35, 6.54, 31.5], [0.22, 6.44, 31.64], [-0.55, 3.37, 30.95], [-2.99, 4.03, 30.85], [-5.72, 7.82, 30.92], [-5.53, 5.11, 31.02], [1.61, 6.87, 30.08], [-1.04, 6.03, 30.16], [-4.46, 10.11, 29.9], [-2.38, 8.38, 29.59]], "relaxed_positions_A": [[-1.95, 8.27, 6.9], [-1.94, 5.52, 6.58], [-3.88, 5.52, 8.47], [-3.89, 8.27, 8.7], [-1.95, 8.25, 10.64], [-1.94, 5.51, 10.55], [-3.89, 5.5, 12.54], [-3.89, 8.25, 12.54], [-1.95, 8.25, 14.49], [-1.95, 5.5, 14.49], [-3.89, 5.5, 16.43], [-3.89, 8.25, 16.43], [-1.95, 8.25, 18.38], [-1.95, 5.5, 18.38], [-3.89, 5.5, 20.32], [-3.89, 8.25, 20.32], [-1.95, 8.25, 22.27], [-1.95, 5.5, 22.27], [-4.25, 5.36, 24.4], [-3.82, 8.27, 24.07], [-1.96, 6.86, 25.36], [-2.74, 4.91, 26.65], [-3.68, 5.74, 28.89], [-2.21, 8.71, 27.39], [1.94, 2.77, 6.9], [-5.83, 5.52, 6.58], [0.01, 0.02, 8.47], [-0.0, 2.77, 8.7], [1.94, 2.75, 10.64], [-5.83, 5.51, 10.55], [0.0, 0.0, 12.54], [0.0, 2.75, 12.54], [1.95, 2.75, 14.49], [-5.84, 5.5, 14.49], [0.0, 0.0, 16.43], [0.0, 2.75, 16.43], [1.95, 2.75, 18.38], [-5.84, 5.5, 18.38], [0.0, 0.0, 20.32], [0.0, 2.75, 20.32], [1.95, 2.75, 22.27], [-5.84, 5.5, 22.27], [-7.62, 5.4, 24.43], [-0.1, 2.72, 24.09], [-4.75, 8.21, 28.0], [-5.9, 6.48, 26.23], [-6.68, 6.17, 28.65], [-1.03, 2.35, 28.03], [-1.95, 2.77, 6.9], [1.95, 5.52, 6.58], [0.01, 5.52, 8.47], [-3.89, 2.77, 8.7], [-1.95, 2.75, 10.64], [1.95, 5.51, 10.55], [0.0, 5.5, 12.54], [-3.89, 2.75, 12.54], [-1.95, 2.75, 14.49], [1.95, 5.5, 14.49], [0.0, 5.5, 16.43], [-3.89, 2.75, 16.43], [-1.95, 2.75, 18.38], [1.95, 5.5, 18.38], [0.0, 5.5, 20.32], [-3.89, 2.75, 20.32], [-1.95, 2.75, 22.27], [1.95, 5.5, 22.27], [0.15, 5.3, 24.25], [-0.02, 8.12, 24.29], [-1.87, 1.67, 25.67], [2.03, 4.64, 26.19], [0.86, 4.09, 28.87], [0.01, 6.44, 28.03], [-2.82, 7.07, 43.85], [3.27, 5.9, 43.86], [-1.73, 3.73, 43.87], [-3.61, 4.51, 43.27], [0.16, 2.96, 43.27], [-5.62, 6.49, 43.0], [-1.19, 5.27, 42.58], [-2.26, 2.19, 42.58], [-5.61, 4.34, 42.79], [2.16, 3.13, 42.78], [-3.67, 9.23, 42.33], [1.53, 4.89, 41.78], [-1.09, 8.09, 41.77], [-0.09, 0.95, 41.44], [-3.37, 6.53, 41.44], [0.22, 6.48, 41.56], [-0.53, 3.36, 40.72], [-2.93, 4.11, 40.72], [-5.62, 7.91, 40.62], [-5.62, 5.06, 40.62], [1.53, 6.98, 39.85], [-1.1, 6.0, 39.85], [-4.42, 10.23, 39.67], [-2.93, 8.24, 39.66], [0.97, 4.37, 38.99], [-0.53, 8.6, 38.98], [-5.62, 6.48, 39.04], [0.21, 1.73, 38.66], [-3.67, 5.74, 38.66], [-1.73, 3.74, 38.27], [-5.02, 8.12, 37.79], [-6.22, 4.85, 37.79], [-1.73, 1.67, 37.79], [-1.73, 5.8, 37.79], [0.22, 6.48, 37.31], [-2.32, 7.65, 36.92], [2.76, 5.32, 36.92], [-3.97, 3.72, 36.57], [0.51, 3.74, 36.57], [-3.68, 9.24, 36.55], [-4.42, 6.12, 35.91], [-6.82, 6.85, 35.9], [-1.73, 5.17, 35.71], [-1.73, 2.3, 35.71], [-2.34, 9.68, 34.93], [-5.01, 8.8, 34.93], [-0.55, 7.5, 34.77], [0.96, 5.47, 34.76], [-2.95, 7.11, 34.06], [3.37, 5.87, 34.09], [-1.78, 3.74, 34.14], [-3.69, 4.55, 33.6], [0.18, 2.99, 33.64], [-5.59, 6.55, 33.45], [-1.15, 5.38, 32.89], [-2.37, 2.1, 32.9], [-5.72, 4.51, 32.91], [-5.65, 8.58, 32.86], [-3.72, 9.21, 32.34], [1.6, 4.97, 32.11], [-1.23, 8.1, 32.22], [-0.13, 0.97, 31.6], [-3.35, 6.6, 31.5], [0.21, 6.58, 31.63], [-0.61, 3.38, 30.94], [-3.1, 3.99, 30.83], [-5.8, 7.86, 30.91], [-5.56, 5.2, 31.0], [1.52, 6.81, 29.99], [-1.01, 5.99, 30.2], [-4.5, 10.09, 29.9], [-2.24, 8.41, 29.66]], "largest_force_eV_per_A": 0.043}, "notes_on_the_results": {"warnings": ["The joined cell has rearranged, moving an atom of Ag in AgCl by 2.1 Å, and another search could end elsewhere.", "The crystals have begun to react or mix, and the values include that. These atoms have lost at least half of their shortest bonds to their own crystal, and are bonded to the other: 2 Ag of AgCl (from Cl to Al).", "Alone, the slab of AgCl has rearranged, moving an atom of Ag by 2.5 Å. Its bare levels are that slab's, and the work is measured against it."]}, "run_times": ["structure search with the learned potential PET-MAD and D3 (144 atoms): 401 s on 16 vCPUs (AMD EPYC).", "r²SCAN+rVV10 potentials and edges of a bulk crystal in our DFT code (2 atoms): 7 s on 16 vCPUs (Intel Xeon).", "HSE06 band edges of a bulk crystal in our DFT code (2 atoms): 9 s on 16 vCPUs (Intel Xeon).", "r²SCAN+rVV10 relaxation of a slab in our DFT code, 7 runs (72 to 144 atoms): 93 to 1,236 s each on 16 vCPUs (Intel Xeon).", "r²SCAN+rVV10 single point of a slab in our DFT code, 3 runs (144 atoms): 500 to 577 s each on 60 vCPUs (AMD EPYC, Intel Xeon).", "r²SCAN+rVV10 single point of a slab in our DFT code, 4 runs (72 atoms): 89 to 138 s each on 16 vCPUs (Intel Xeon)."]}